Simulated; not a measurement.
{"material": "I4mm Pb₂ZrTiO₆(110) [perovskite (100)] on Pa-3 PtP₂(100)", "family": "junctions of semiconductors and insulators", "design": {"substrate": "PtP2", "film": "Pb2ZrTiO6", "fit": 1}, "method": "One abrupt interface between two stoichiometric slabs in vacuum, at 0 K, with the film strained to the substrate. Indices are on the axes of each space group's standard setting. Each crystal was relaxed beforehand in r²SCAN+rVV10 in VASP. The learned potential PET-MAD ranked its faces and endings, and with D3 chose the arrangement, and but for magnetic metals and some other magnets set the film's thinning and inner displacements and each slab's far face, which DFT holds as they are. r²SCAN+rVV10 in our DFT code (PAW, 480 eV, dipole correction) relaxed up to 6 Å on each side of the interface, and the same atoms of each slab alone, for up to three pairs of endings. The values are those of the pair with the highest work of separation less the cost of its two cuts, which is the potential's less what the bare slabs gain in DFT. Band edges are those of the unstrained bulk crystals in HSE06, plus any spin–orbit shift, lined up by the atoms' potentials in each slab's middle, and followed to the interface along any field there. The spin–orbit shifts of PtP₂ and Pb₂ZrTiO₆ are HSE06's own, on that build. They're how far the whole zone's edges move, against the mean potential, when the coupling is turned on.", "check_against_measurements": {"summary": "The valence offsets were compared with published measurements on 103 pairs, whatever face was measured, and the conduction offsets on 40, many of them derived from measured gaps. They were 0.91 and 0.93 eV off (root mean square). Half of the valence offsets were within 0.38 eV, but 19 missed by over 1 eV, and the worst by 3.9 eV. Sorted afterwards, those with a face that is said to be made neutral by a partly filled plane, or with a warning of a field, did no better than predicting no change, and those with a gap of over 6 eV were about 1.2 eV off. The work and the dipole are unchecked. About a fifth of the library was added after this comparison: most of its magnets, ordered alloys and semimetals, every crystal of over 24 atoms, and those with Pr, Nd or a noble gas.", "properties": {"valence offset": {"bar": "missed, with a mean error in a change of 0.92 eV, against a bar of 0.35 and 1.76 for predicting no change", "least_change_taken_as_resolved": "0.95 eV"}, "conduction offset": {"bar": "missed, with a mean error in a change of 0.70 eV, against a bar of 0.35 and 1.42 for predicting no change", "least_change_taken_as_resolved": "0.95 eV"}}}, "known_limit": "Our DFT code often warns that a k-mesh, which is shifted off Γ, lacks the crystal's symmetry. For 107 bulk crystals with that warning, the HSE06 gaps were within 0.1 eV of VASP's. Its effect on the slabs is untested.", "warnings": ["Pb₂ZrTiO₆ is a small ordered cell, which stands for a crystal whose mixed atoms are usually disordered. Its gap and band edges may differ from a random one's by a few tenths of an eV.", "Nothing tests how far the two crystals would react in time, or whether this interface could be grown. Other faces, endings or oxygen contents can give very different values."], "caution": "Some of these results are doubtful; see the notes after them.", "substrate": {"formula": "PtP2", "space_group": "Pa-3", "lattice_lengths_A": [5.713, 5.713, 5.713], "face": "(100)", "cells_in_the_ending": 1, "outer_planes_before_relaxing": "P₂, Pt₂ at 0.6 Å, P₂ at 1.3 Å, P₂ at 2.9 Å", "on_the_relaxed_bare_face": "each element's outermost atom lies at a depth of 0.0 Å for P and 0.7 Å for Pt", "hse06_gap_eV": 1.72, "r2scan_rvv10_gap_without_spin_orbit_coupling_eV": 1.41, "spin_orbit_coupling_included": true, "bare_ionisation_energy_eV": 6.1, "bare_electron_affinity_eV": 4.37}, "film": {"formula": "Pb2ZrTiO6", "space_group": "I4mm", "lattice_lengths_A": [5.683, 5.683, 8.287], "face": "(110)", "cells_in_the_ending": 1, "outer_planes_before_relaxing": "ZrTiO₄, Pb₂O₂ at 2.0 Å", "on_the_relaxed_bare_face": "each element's outermost atom lies at a depth of 0.0 Å for O, 0.1 Å for Zr, 0.2 Å for Ti and 1.7 Å for Pb", "note": "The lattice lengths are the unstrained crystal's, and the bare levels the strained film's.", "hse06_gap_eV": 3.11, "r2scan_rvv10_gap_without_spin_orbit_coupling_eV": 2.58, "spin_orbit_coupling_included": true, "bare_ionisation_energy_eV": 5.81, "bare_electron_affinity_eV": 2.7}, "fit": "1 cell of Pb₂ZrTiO₆(110) on 1 of PtP₂(100), with [1-1-1] along [010], in 32.6 Å² and 98 atoms; the film is strained by +0.5% and −2.5% in the plane and +1.0% along its normal", "values": {"valence_offset_eV": -1.94, "conduction_offset_eV": -0.56, "work_of_separation_J_per_m2": 1.28, "shortest_distance_across_A": 1.64, "interface_dipole_eV": -2.23, "alignment": "staggered (type II), with the lower conduction edge in Pb₂ZrTiO₆ and the higher valence edge in PtP₂"}, "standard_errors": {}, "definitions": {"valence_offset_eV": "The film's valence edge less the substrate's.", "conduction_offset_eV": "The film's conduction edge less the substrate's.", "work_of_separation_J_per_m2": "The energy to part the interface into two relaxed slabs, with the film still strained.", "shortest_distance_across_A": "The shortest distance between an atom of the substrate and one of the film.", "interface_dipole_eV": "How far joining raises the film's levels against the substrate's, from where a common vacuum level puts them."}, "search": ["the learned potential PET-MAD, with D3's dispersion, relaxed 64 placings of 2 pairs of endings, and has a work of separation of 1.46 J/m² for this one", "PtP₂ ends, before relaxing and in one cell of its face, in P₂, Pt₂ at 0.6 Å, P₂ at 1.3 Å, P₂ at 2.9 Å", "Pb₂ZrTiO₆ ends, before relaxing and in one cell of its face, in ZrTiO₄, Pb₂O₂ at 2.0 Å", "Pb₂ZrTiO₆'s indices are on its ordered cell's axes, and its (110) is the (100) face of its parent perovskite"], "other_endings": ["in the same DFT with Pb₂ZrTiO₆ ending in Pb₂O₂, ZrTiO₄ at 2.1 Å, which ranks 0.29 J/m² behind: valence offset −2.65 eV, conduction offset −1.26 eV, dipole −3.17 eV and work of separation 0.99 J/m², with a bare ionisation energy of 5.58 eV for Pb₂ZrTiO₆ and O–P nearest across (its joined cell's furthest atom, of O, moved 0.70 Å; less sure, for a field in a slab, next to no gap in the joined cell, states deep in a bare slab's gap and a slab that may have changed form)"], "bonding": "shortest distance across 1.64 Å (O–P, the film's atom first); contacts within 1.17 times their covalent radii and 0.7 Å of both atoms' shortest: O–P 3.1 per nm² at 1.64 Å, Ti–P 3.1 per nm² at 2.63 Å, Zr–Pt 3.1 per nm² at 2.90 Å, Ti–Pt 3.1 per nm² at 3.16 Å", "structure": {"cell_A": [[5.713, 0.0, 0.0], [0.0, 5.713, 0.0], [0.0, 0.0, 56.0]], "symbols": "P P Pt Pt P P P P Pt Pt P P P P Pt Pt P P P P Pt Pt P P P P Pt Pt P P P P Pt Pt P P P P Pt Pt P P P P Pt Pt P P O Pb Pb O Zr Ti O O O O O Pb Pb O Zr Ti O O O O O Pb Pb O Zr Ti O O O O O Pb Pb O Zr Ti O O O O O Pb Pb O Zr Ti O O O O", "substrate_atoms": 48, "positions_from_the_learned_potential_A": [[3.55, 3.59, 7.25], [5.02, 0.73, 7.25], [5.67, 2.86, 7.93], [2.9, 0.0, 7.93], [2.22, 2.24, 8.35], [0.63, 5.1, 8.35], [3.49, 5.07, 10.07], [5.08, 2.22, 10.07], [0.0, 5.71, 10.68], [2.85, 2.85, 10.68], [2.22, 0.64, 11.29], [0.64, 3.49, 11.29], [3.48, 3.48, 12.9], [5.08, 0.63, 12.9], [0.0, 2.86, 13.52], [2.86, 0.0, 13.52], [2.23, 2.23, 14.15], [0.63, 5.08, 14.15], [3.48, 5.08, 15.75], [5.08, 2.23, 15.75], [0.0, 0.0, 16.38], [2.86, 2.86, 16.38], [2.23, 0.63, 17.01], [0.63, 3.48, 17.01], [3.48, 3.48, 18.61], [5.08, 0.63, 18.61], [0.0, 2.86, 19.24], [2.86, 0.0, 19.24], [2.23, 2.23, 19.86], [0.63, 5.08, 19.86], [3.48, 5.08, 21.47], [5.08, 2.23, 21.47], [0.0, 0.0, 22.09], [2.86, 2.86, 22.09], [2.23, 0.63, 22.72], [0.63, 3.48, 22.72], [3.5, 3.5, 24.32], [5.09, 0.63, 24.32], [0.0, 2.85, 24.95], [2.86, 0.0, 24.94], [2.22, 2.22, 25.51], [0.64, 5.07, 25.53], [3.46, 5.14, 27.27], [5.04, 2.22, 27.26], [5.68, 0.0, 27.75], [2.8, 2.9, 27.67], [2.1, 0.77, 28.34], [0.7, 3.58, 28.34], [4.9, 4.49, 48.75], [2.6, 4.67, 48.73], [5.5, 2.21, 48.7], [2.13, 2.39, 48.64], [5.2, 4.95, 46.77], [2.35, 2.04, 46.8], [1.06, 0.47, 46.9], [3.26, 3.78, 46.66], [3.84, 0.91, 46.85], [0.47, 3.13, 46.69], [2.09, 2.06, 44.78], [5.37, 2.12, 44.69], [2.52, 4.87, 44.63], [4.98, 4.86, 44.67], [2.34, 2.05, 42.69], [5.22, 4.9, 42.69], [3.61, 3.58, 42.69], [0.67, 0.62, 42.69], [0.68, 3.45, 42.7], [3.59, 0.48, 42.69], [4.97, 4.87, 40.72], [2.57, 4.94, 40.72], [5.43, 2.08, 40.61], [2.11, 2.02, 40.61], [5.19, 4.91, 38.64], [2.36, 2.04, 38.64], [0.75, 0.72, 38.64], [3.52, 3.48, 38.63], [3.54, 0.6, 38.64], [0.74, 3.34, 38.63], [2.11, 2.01, 36.66], [5.43, 2.08, 36.66], [2.57, 4.94, 36.55], [4.97, 4.88, 36.55], [2.33, 2.04, 34.6], [5.2, 4.84, 34.57], [3.6, 3.59, 34.64], [0.72, 0.58, 34.49], [0.69, 3.45, 34.72], [3.67, 0.54, 34.48], [5.11, 4.63, 32.59], [2.4, 4.83, 32.6], [5.32, 1.96, 32.65], [2.01, 2.36, 32.52], [5.08, 5.02, 30.57], [2.39, 1.98, 30.65], [0.83, 0.62, 31.01], [3.44, 3.51, 30.54], [3.68, 0.72, 30.96], [0.63, 3.32, 29.95]], "relaxed_positions_A": [[3.55, 3.59, 7.25], [5.02, 0.73, 7.25], [5.67, 2.86, 7.93], [2.9, 0.0, 7.93], [2.22, 2.24, 8.35], [0.63, 5.1, 8.35], [3.49, 5.07, 10.07], [5.08, 2.22, 10.07], [0.0, 5.71, 10.68], [2.85, 2.85, 10.68], [2.22, 0.64, 11.29], [0.64, 3.49, 11.29], [3.48, 3.48, 12.9], [5.08, 0.63, 12.9], [0.0, 2.86, 13.52], [2.86, 0.0, 13.52], [2.23, 2.23, 14.15], [0.63, 5.08, 14.15], [3.48, 5.08, 15.75], [5.08, 2.23, 15.75], [0.0, 0.0, 16.38], [2.86, 2.86, 16.38], [2.23, 0.63, 17.01], [0.63, 3.48, 17.01], [3.48, 3.48, 18.61], [5.08, 0.63, 18.61], [0.0, 2.86, 19.24], [2.86, 0.0, 19.24], [2.23, 2.23, 19.86], [0.63, 5.08, 19.86], [3.48, 5.08, 21.47], [5.08, 2.23, 21.47], [0.0, 0.0, 22.09], [2.86, 2.86, 22.09], [2.23, 0.63, 22.72], [0.63, 3.48, 22.72], [3.5, 3.51, 24.33], [5.1, 0.63, 24.32], [0.01, 2.86, 24.96], [2.87, 0.01, 24.95], [2.22, 2.23, 25.54], [0.65, 5.09, 25.56], [3.45, 5.19, 27.29], [5.03, 2.26, 27.24], [5.65, 0.05, 27.8], [2.8, 2.95, 27.68], [2.06, 0.83, 28.35], [0.66, 3.62, 28.34], [4.85, 4.5, 48.76], [2.56, 4.69, 48.73], [5.45, 2.22, 48.7], [2.09, 2.4, 48.65], [5.15, 4.96, 46.78], [2.31, 2.05, 46.81], [1.02, 0.49, 46.9], [3.22, 3.79, 46.67], [3.79, 0.93, 46.85], [0.42, 3.14, 46.7], [2.04, 2.08, 44.79], [5.33, 2.14, 44.7], [2.48, 4.88, 44.64], [4.93, 4.87, 44.67], [2.29, 2.06, 42.7], [5.17, 4.91, 42.7], [3.56, 3.59, 42.7], [0.62, 0.63, 42.7], [0.64, 3.47, 42.7], [3.55, 0.5, 42.69], [4.92, 4.88, 40.73], [2.53, 4.95, 40.72], [5.38, 2.1, 40.61], [2.06, 2.03, 40.61], [5.15, 4.92, 38.64], [2.32, 2.05, 38.64], [0.7, 0.74, 38.64], [3.48, 3.49, 38.64], [3.49, 0.61, 38.64], [0.69, 3.35, 38.64], [2.06, 2.02, 36.67], [5.38, 2.09, 36.67], [2.53, 4.95, 36.56], [4.92, 4.89, 36.55], [2.29, 2.06, 34.6], [5.14, 4.85, 34.55], [3.55, 3.61, 34.67], [0.71, 0.55, 34.47], [0.62, 3.43, 34.73], [3.64, 0.57, 34.46], [5.06, 4.6, 32.6], [2.31, 4.9, 32.6], [5.26, 1.99, 32.66], [1.98, 2.4, 32.52], [5.04, 5.05, 30.55], [2.35, 2.02, 30.67], [0.8, 0.6, 31.05], [3.41, 3.51, 30.42], [3.63, 0.74, 30.98], [0.61, 3.33, 29.95]], "largest_force_eV_per_A": 0.065}, "notes_on_the_results": {"warnings": ["Alone, the slab of PtP₂ has states deep in its gap, as a face that isn't fully reconstructed does. Its bare levels, the dipole and the work may therefore be far from a real surface's, and so may the line-up where the crystals hardly bond.", "In the joined cell, through much of the slab of Pb₂ZrTiO₆, some distances between neighbours have changed by about 0.3 Å beyond any strain, so it may no longer have the structure that is named.", "The comparison with measurements had no search of the whole zone, and took every spin–orbit shift from r²SCAN, so it doesn't test how the edges of PtP₂ and Pb₂ZrTiO₆ are found here."]}, "run_times": ["structure search with the learned potential PET-MAD and D3 (98 atoms): 406 s on 16 vCPUs (AMD EPYC).", "r²SCAN+rVV10 potentials and edges of a bulk crystal in our DFT code, 2 runs (10 to 12 atoms): 4 to 7 s each on 16 vCPUs (AMD EPYC).", "HSE06 band edges of a bulk crystal in our DFT code, 2 runs (10 to 12 atoms): 7 to 39 s each on 16 vCPUs (AMD EPYC, Intel Xeon).", "r²SCAN+rVV10 relaxation of a slab in our DFT code, 5 runs (48 to 98 atoms): 79 to 708 s each on 16 vCPUs (AMD EPYC, Intel Xeon).", "r²SCAN+rVV10 single point of a slab in our DFT code, 5 runs (48 to 98 atoms): 27 to 133 s each on 16 vCPUs (Intel Xeon).", "HSE06 band edges of PtP₂, at listed points and over the zone, in our DFT code (12 atoms): 14 s on 16 vCPUs (AMD EPYC).", "HSE06 band edges of PtP₂ over the zone, without and with spin–orbit coupling, each started from r²SCAN, in our DFT code (12 atoms): 183 s on 16 vCPUs (Intel Xeon).", "HSE06 band edges of Pb₂ZrTiO₆, at listed points and over the zone, in our DFT code (10 atoms): 21 s on 16 vCPUs (AMD EPYC).", "HSE06 band edges of Pb₂ZrTiO₆ over the zone, without and with spin–orbit coupling, each started from r²SCAN, in our DFT code (10 atoms): 351 s on 16 vCPUs (Intel Xeon)."]}